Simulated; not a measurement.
{"property": "how strain changes a point defect's energies", "host": "α-quartz", "formula": "SiO2", "defect": "Sn on a site of Si paired with an interstitial K", "symbol": "Sn_Si–K_i", "method": "Plane-wave PAW DFT, in a supercell of 144 sites with one k-point away from Γ, Gaussian smearing of 0.01 eV and no symmetry, at 0 K and without vibrations, dispersion or spin–orbit coupling. Each charge starts from its own lowest site, structure and spin, which a search of many sites, rebonded shapes and random moves had found in r²SCAN and HSE06, without strain and with an older build. HSE06 relaxed the atoms to 0.005 eV/Å without strain, and to 0.01 at each strain of the series. DD-r²SCAN and r²SCAN each moved the atoms again, without strain. Each method has its own lattice and elastic constants, and its cutoff's middle is 510 eV in HSE06, 570 eV in DD-r²SCAN and 570 eV in r²SCAN. DD-r²SCAN is a dielectric-dependent global hybrid on r²SCAN, whose 41.7% of exact exchange is the inverse of r²SCAN's optical permittivity. G₀W₀ gives only the slope of the host's gap, on r²SCAN's orbitals and lattice and among 4×4×2 k-points, and warned that its gap or screening isn't converged. Each relaxed cell was searched for lower electronic states. A strained one starts from the unstrained structure and magnetic order, so another form may come lower under strain. Dipoles come from the stress less the perfect supercell's, averaged over the defect's own symmetry. Charged formation energies have Kumagai and Oba's correction, with r²SCAN's static permittivity and its slope in the strain. Their dipoles take the band edge's own slope, in place of the program's estimated offset.", "known_error": "Against measurements, and as a share of their mean size, HSE06 missed the volumes of 12 dopants in Si, Ge, GaAs and diamond by 20% on average, the pressure shifts of 16 levels in Si, Ge, GaAs and InP by 19%, and the traceless dipoles of 6 defects in Si and diamond by 26%, with every clear sign right. Most of those levels' shifts are largely the band's own. No other host was checked, and so no oxide or nitride.", "definitions": "Strain and stress are positive in tension. The conventional cell's a lies along x and its b in the plane of x and y, and tensors are listed as xx, yy, zz, yz, xz and xy. The elastic dipole is minus the formation energy's slope in the strain, with the atoms' chemical potentials fixed. The relaxation volume is that energy's slope in the pressure, where 1 Å³ is 6.24 meV/GPa. It's the crystal's change of volume at a fixed number of sites. An atom's listed neighbours are only its nearest, and may leave out bonds that are over about a tenth longer. A charged defect's values depend on where its electrons go, and have the Fermi level tied to the valence band's top unless they name the conduction band. Where a strain splits either edge, dipoles and slopes take its mean, while the series takes the highest valence state and the lowest conduction one. Under biaxial strain the crystal is a film on the named plane with a free face, and under uniaxial stress a bar along the named direction with free sides, both by linear elasticity. Slopes are for the printed orientation under each equivalent plane or direction. The series takes at each sign the one that lowers the energy most, as if the defect could turn. The values hold only for the printed form and its copies under the host's symmetry. Any form on an unlike site or along an unlike bond wasn't strained, though it can lie close in energy and have slopes of the other sign.", "notes": ["In this host relaxation volumes, and the slopes that follow from them, can depend on the supercell's size. In r²SCAN a larger supercell changed 5 of 14 tested states' relaxation volumes in this host by 12 to 26%.", "A charged state's volume from the pressure series' energies is rough in this host. A level that involves a strongly relaxed state can depend on the cell. ", "By the search it can also take the charge -1, at which it wasn't strained.", "In HSE06 even the far atoms around the charge +1 moved by a mean 0.11 Å, so its dipole probably depends on the supercell."], "host_crystal": {"space_group": "P3_221", "a_b_c_Å": {"HSE06": [4.982, 4.982, 5.467], "DD-r²SCAN": [4.904, 4.904, 5.392], "r²SCAN": [4.919, 4.919, 5.416]}, "volume_per_atom_Å3": {"HSE06": 13.06, "DD-r²SCAN": 12.48, "r²SCAN": 12.61}, "bulk_modulus_GPa": {"HSE06": 32, "DD-r²SCAN": 36, "r²SCAN": 38}, "elastic_constants_in_HSE06_GPa": {"C11": 87, "C12": -3, "C13": 7, "C14": 20, "C24": -20, "C33": 94, "C44": 55, "C56": 20, "C66": 45}, "band_gap_eV": {"HSE06": 7.7, "DD-r²SCAN": 10.63, "r²SCAN": 6.61}, "gap_under_pressure_meV_per_GPa": {"HSE06": 105.0, "DD-r²SCAN": 129.0, "r²SCAN": 93.1, "G₀W₀": 77.2}, "dipole_to_add_per_unit_charge_for_the_conduction_band_in_HSE06_eV": [3.5, 3.5, 3.0, 0.0, 0.0, 0.0]}, "states": [{"charge": 1, "net_spin_μB": 0, "structure_in_HSE06": {"point_group_within_0.1_Å": "1", "in_words": "One K lies between the sites, with 6 O at 2.44 to 2.66 Å, 1 O at 2.96 Å, 4 Si at 2.97 to 3.12 Å, 1 O at 3.12 Å, 1 Sn at 3.29 Å and 1 Si at 3.36 Å. One Sn has 4 O at 1.89 to 1.94 Å, and lies 0.20 Å from a site of Si, which in the perfect crystal has 4 neighbours at a mean 1.61 Å. One O has 2 Si at 1.62 to 1.63 Å, and lies 0.66 Å from a site of O, which in the perfect crystal has 2 neighbours at a mean 1.61 Å. The host's other largest moves are O by 0.58 Å, O by 0.55 Å, Si by 0.54 Å and O by 0.48 Å.", "nearest_atoms_Å": ["O -0.96 1.47 -1.13", "K 0.98 0.00 -0.81", "Sn -0.06 -1.57 1.88", "Si -1.83 0.63 -0.03", "Si -0.19 2.68 -1.88", "O -1.15 -2.36 3.22", "O 1.71 -1.13 2.46", "O 0.28 -2.64 0.32", "O -0.78 0.02 1.04", "O 3.25 -0.86 -0.93", "O 1.59 -1.38 -2.92", "O -2.81 1.63 0.72", "O 1.25 2.13 -2.38", "O 2.84 1.30 0.57", "O -0.93 -1.85 -2.46", "Si 2.81 -2.01 -2.01", "Si 3.98 0.31 -0.04", "Si 0.14 -1.59 -3.66"]}, "Bader_charges_and_volumes_in_HSE06": "K +0.85 e and 16.1 Å³; Sn +2.61 e and 12.6 Å³; O -1.68 e and 15.9 Å³; the perfect host's O -1.68 e and 18.2 Å³; the perfect host's Si +3.35 e and 2.7 Å³", "elastic_dipole_eV": {"HSE06": [11.2, 5.1, 7.5, 0.9, -3.2, -4.3], "DD-r²SCAN": [12.6, 6.4, 9.1, 0.7, -3.5, -4.7], "r²SCAN": [13.2, 7.0, 9.7, 0.3, -3.0, -4.6]}, "relaxation_volume_Å3": {"HSE06": 39.8, "DD-r²SCAN": 41.8, "r²SCAN": 41.8}, "relaxation_volume_with_the_Fermi_level_at_the_conduction_band_Å3": {"HSE06": 56.7, "DD-r²SCAN": 62.5, "r²SCAN": 56.7}, "slopes_of_the_formation_energy": {"meV_per_%_of_biaxial_strain": {"(0 0 1)": {"HSE06": -152, "DD-r²SCAN": -176, "r²SCAN": -179}}, "meV_per_%_of_strain_under_uniaxial_stress": {"[1 0 0]": {"HSE06": -101, "DD-r²SCAN": -107, "r²SCAN": -109}, "[1 1 0]": {"HSE06": -30, "DD-r²SCAN": -24, "r²SCAN": -21}, "[0 1 0]": {"HSE06": -87, "DD-r²SCAN": -94, "r²SCAN": -94}}}}], "agreement_of_the_methods": "Each of the defect's volumes and slopes has 3 methods. Of the 6 that aren't close to zero, they agree on every sign, and their range is a median 8% of the largest size.", "series_in_HSE06": {"hydrostatic_pressure": {"volume_change_%": [-1.5, 0.0, 1.5], "pressure_GPa": [0.52, 0.0, -0.45], "band_gap_eV": [7.754, 7.702, 7.649], "charge_+1": {"change_in_formation_energy_meV": [124, 0, -109], "the_same_at_the_conduction_band_meV": [176, 0, -162], "mean_distance_from_K_to_its_6_nearest_O_Å": [2.553, 2.559, 2.564], "mean_distance_from_Sn_to_its_4_nearest_O_Å": [1.917, 1.917, 1.917]}}, "biaxial_strain_on_(0 0 1)": {"strain_%": [-2.0, -1.0, 0.0, 1.0, 2.0], "stress_GPa": [-1.82, -0.88, 0.0, 0.78, 1.53], "volume_change_per_unit_strain": 1.85, "band_gap_eV": [7.834, 7.768, 7.702, 7.633, 7.55], "rise_of_the_valence_top_beyond_its_mean_slope_meV": [-1, -1, 0, 4, 21], "charge_+1": {"change_in_formation_energy_meV": [331, 158, 0, -140, -264], "the_same_at_the_conduction_band_meV": [463, 223, 0, -210, -416], "mean_distance_from_K_to_its_6_nearest_O_Å": [2.548, 2.554, 2.559, 2.562, 2.566], "mean_distance_from_Sn_to_its_4_nearest_O_Å": [1.916, 1.917, 1.917, 1.917, 1.917]}}, "uniaxial_stress_along_[1 0 0]_unless_another_is_named": {"strain_%": [-1.0, 0.0, 1.0], "stress_GPa": [-0.8, 0.0, 0.8], "volume_change_per_unit_strain": 0.89, "band_gap_eV": [7.733, 7.702, 7.657], "rise_of_the_valence_top_beyond_its_mean_slope_meV": [0, 0, 13], "charge_+1": {"direction": ["[1 1 0]", null, "[1 0 0]"], "change_in_formation_energy_meV": [29, 0, -87], "the_same_at_the_conduction_band_meV": [60, 0, -133], "mean_distance_from_K_to_its_6_nearest_O_Å": [2.549, 2.559, 2.557], "mean_distance_from_Sn_to_its_4_nearest_O_Å": [1.917, 1.917, 1.917]}}}, "run_times": ["HSE06 relaxation and search for lower states of the perfect supercell, in the DFT code (144 atoms): 24 s on one H200.", "HSE06 relaxation and search for lower states, in the DFT code (145 atoms): 27 s on one H100.", "HSE06 relaxations and searches for lower states under strain of the perfect supercell, in the DFT code, 2 runs (144 atoms): 36 to 37 s each on one H100.", "HSE06 relaxations and searches for lower states under strain of the perfect supercell, in the DFT code, 2 runs (144 atoms): 39 to 68 s each on one H200.", "HSE06 relaxations and searches for lower states under strain, in the DFT code (145 atoms): 152 s on one H100.", "DD-r²SCAN relaxation and search for lower states of the perfect supercell, in the DFT code (144 atoms): 47 s on one H200.", "DD-r²SCAN relaxation and search for lower states, in the DFT code (145 atoms): 37 s on one H100.", "r²SCAN relaxation and search for lower states of the perfect supercell, in the DFT code (144 atoms): 97 s on 8 vCPUs (AMD EPYC).", "r²SCAN relaxation and search for lower states, in the DFT code (145 atoms): 174 s on 8 vCPUs (AMD EPYC 9755)."]}